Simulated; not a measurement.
{"series": "Diffusion of Zr along grain boundaries of Cu (fcc)", "what_changes": "the boundary", "about": "These values are gathered from the members' own records, and the series may have further members that aren't given here. A pair of members is compared in the methods that have both. The methods disagree on it if two put it in opposite orders, each by more than any stated margin, and it's otherwise too close to tell if one is within that margin. Signs are counted likewise. A percentage is null where the mean size is within the margin. Agreement between methods doesn't show that they're right.", "quantities": [{"quantity": "activation energy in the easiest direction, in eV", "methods_and_checks": ["r²SCAN forms and saddles in the DFT code, from a learned potential's search, with the other methods as single points on those structures, scaled to their own lattices. They're at 0 K, with one defect in a small periodic cell. Each activation energy counts from the lowest state in its own cell, so a boundary that binds the mover can have a higher one than the crystal and still carry more. H, B, C, N and O were made to travel only as interstitials. This sort missed its lab check, of activation energies in metals. Differences between guests in one metal were off by 0.41 eV, or 148% of their measured size. Differences between metals' self-diffusion were off by 0.50 eV, or 54% of their measured size. Most guests' measurements are of the triple product, which includes segregation, and were compared with the route's top over the guest in the perfect crystal. The median of three of our higher-energy boundaries stood for a polycrystal. Each was taken in its easiest direction, though a real polycrystal needs the harder ones too."], "members": [{"member": "Σ3 (111)[1-10] symmetric tilt boundary", "r²SCAN": 1.5, "PBEsol": 1.62, "RPBE": 1.33}, {"member": "Σ11 (113)[1-10] symmetric tilt boundary", "r²SCAN": 1.46, "PBEsol": 1.49, "RPBE": 1.21}, {"member": "Σ3 (112)[1-10] symmetric tilt boundary", "note": "For Zr in place of Cu, with one Cu vacancy, at the boundary: in this narrow cell it can travel through its periodic image, by a closed row of displaced atoms or by leaving a part of itself behind, which is no lone defect's route. Such forms, and the hops whose proposed paths do so, were set aside. ", "r²SCAN": 1.12, "PBEsol": 1.19, "RPBE": 0.97}, {"member": "Σ9 (114)[1-10] symmetric tilt boundary", "note": "For Zr as an interstitial, or on a site beside an interstitial Cu atom, at the boundary: the host can rebuild around it into a structure that is 0.35 eV lower in r²SCAN, at the relaxations' settings. That was set aside, so its forms here are only metastable, and a route through rebuilt ones might have a lower top.", "r²SCAN": 1.23, "PBEsol": 1.37, "RPBE": 1.07}, {"member": "Σ9 (111)/(-1-15)[1-10] asymmetric tilt boundary", "note": "For Zr in place of Cu, with one Cu vacancy, at the boundary: the host can rebuild around it into a structure that is 0.36 eV lower in r²SCAN, at the relaxations' settings. That was set aside, so its forms here are only metastable, and a route through rebuilt ones might have a lower top. For Zr as an interstitial, or on a site beside an interstitial Cu atom, at the boundary: the host can rebuild around it into a structure that is 0.50 eV lower in r²SCAN, at the relaxations' settings. That was set aside, so its forms here are only metastable, and a route through rebuilt ones might have a lower top. ", "r²SCAN": 1.1, "PBEsol": 1.25, "RPBE": 0.98}, {"member": "Σ27 (115)[1-10] symmetric tilt boundary", "r²SCAN": 1.28, "PBEsol": 1.42, "RPBE": 1.14}, {"member": "Σ11 (332)[1-10] symmetric tilt boundary", "r²SCAN": 1.38, "PBEsol": 1.43, "RPBE": 1.22}, {"member": "Σ5 (001) twist boundary", "note": "For Zr in place of Cu, with one Cu vacancy, at the boundary: in this narrow cell it can travel through its periodic image, by a closed row of displaced atoms or by leaving a part of itself behind, which is no lone defect's route. Such forms, and the hops whose proposed paths do so, were set aside. ", "r²SCAN": 0.83, "PBEsol": 0.86, "RPBE": 0.74}, {"member": "Σ13 (320)[001] symmetric tilt boundary", "note": "For Zr as an interstitial, or on a site beside an interstitial Cu atom, at the boundary: in this narrow cell it can travel through its periodic image, by a closed row of displaced atoms or by leaving a part of itself behind, which is no lone defect's route. Such forms, and the hops whose proposed paths do so, were set aside. ", "r²SCAN": 1.48, "PBEsol": 1.57, "RPBE": 1.32}, {"member": "Σ9 (221)[1-10] symmetric tilt boundary", "note": "For Zr as an interstitial, or on a site beside an interstitial Cu atom, at the boundary: in this narrow cell it can travel through its periodic image, by a closed row of displaced atoms or by leaving a part of itself behind, which is no lone defect's route. Such forms, and the hops whose proposed paths do so, were set aside. ", "r²SCAN": 0.92, "PBEsol": 0.99, "RPBE": 0.83}, {"member": "Σ19 (331)[1-10] symmetric tilt boundary", "note": "For Zr in place of Cu, with one Cu vacancy, at the boundary: in this narrow cell it can travel through its periodic image, by a closed row of displaced atoms or by leaving a part of itself behind, which is no lone defect's route. Such forms, and the hops whose proposed paths do so, were set aside. For Zr as an interstitial, or on a site beside an interstitial Cu atom, at the boundary: in this narrow cell it can travel through its periodic image, by a closed row of displaced atoms or by leaving a part of itself behind, which is no lone defect's route. Such forms, and the hops whose proposed paths do so, were set aside. ", "r²SCAN": 1.26, "PBEsol": 1.28, "RPBE": 1.1}, {"member": "Σ13 (431)[-111] symmetric tilt boundary", "note": "For Zr as an interstitial, or on a site beside an interstitial Cu atom, at the boundary: at its highest point in either direction the two sides have sheared by 0.4 Å, which one defect couldn't do to a wide boundary, so that barrier may depend on the cell's width.", "r²SCAN": 1.64, "PBEsol": 1.76, "RPBE": 1.41}, {"member": "Σ13 (510)[001] symmetric tilt boundary", "note": "For Zr in place of Cu, with one Cu vacancy, at the boundary: in this narrow cell it can travel through its periodic image, by a closed row of displaced atoms or by leaving a part of itself behind, which is no lone defect's route. Such forms, and the hops whose proposed paths do so, were set aside. For Zr as an interstitial, or on a site beside an interstitial Cu atom, at the boundary: its highest hop along [001] moves 4 atoms at once, by 8.8 Å in all, in a cell only 9.1 Å wide, so its barrier may depend on that width.", "r²SCAN": 1.57, "PBEsol": 1.62, "RPBE": 1.41}, {"member": "Σ7 (321)[-111] symmetric tilt boundary", "r²SCAN": 1.77, "PBEsol": 1.8, "RPBE": 1.54}, {"member": "Σ5 (310)[001] symmetric tilt boundary", "note": "For Zr as an interstitial, or on a site beside an interstitial Cu atom, at the boundary: in this narrow cell it can travel through its periodic image, by a closed row of displaced atoms or by leaving a part of itself behind, which is no lone defect's route. Such forms, and the hops whose proposed paths do so, were set aside. For Zr as an interstitial, or on a site beside an interstitial Cu atom, at the boundary: its highest hop along [001] moves 7 atoms at once, by 8.3 Å in all, in a cell only 9.1 Å wide, so its barrier may depend on that width.", "r²SCAN": 2.15, "PBEsol": 2.16, "RPBE": 1.83}, {"member": "Σ17 (410)[001] symmetric tilt boundary", "note": "For Zr as an interstitial, or on a site beside an interstitial Cu atom, at the boundary: in this narrow cell it can travel through its periodic image, by a closed row of displaced atoms or by leaving a part of itself behind, which is no lone defect's route. Such forms, and the hops whose proposed paths do so, were set aside. For Zr as an interstitial, or on a site beside an interstitial Cu atom, at the boundary: its highest hop along [001] moves 4 atoms at once, by 8.8 Å in all, in a cell only 9.1 Å wide, so its barrier may depend on that width.", "r²SCAN": 1.69, "PBEsol": 1.72, "RPBE": 1.5}, {"member": "Σ5 (210)[001] symmetric tilt boundary", "r²SCAN": 1.67, "PBEsol": 1.77, "RPBE": 1.43}], "agreement": {"margin": 0.05, "all methods": {"on_each_member's_sign": {"agree": 17, "disagree": 0}, "on_each_pair's_order": {"agree": 116, "disagree": 0, "too_close_to_tell": 20}}, "PBEsol against r²SCAN": {"on_each_member's_sign": {"agree": 17, "disagree": 0}, "on_each_pair's_order": {"agree": 120, "disagree": 0, "too_close_to_tell": 16}, "mean_difference": 0.0735, "mean_absolute_difference_as_percent_of_the_mean_size": 5.2, "mean_absolute_difference_in_changes_between_members_as_percent_of_their_mean_size": 14.4}, "RPBE against r²SCAN": {"on_each_member's_sign": {"agree": 17, "disagree": 0}, "on_each_pair's_order": {"agree": 122, "disagree": 0, "too_close_to_tell": 14}, "mean_difference": -0.178, "mean_absolute_difference_as_percent_of_the_mean_size": 12.6, "mean_absolute_difference_in_changes_between_members_as_percent_of_their_mean_size": 17.6}}}, {"quantity": "segregation energy of the lowest state, in eV (negative where it's bound)", "methods_and_checks": ["r²SCAN forms and saddles in the DFT code, from a learned potential's search, with the other methods as single points on those structures, scaled to their own lattices. They're at 0 K, with one defect in a small periodic cell. Each activation energy counts from the lowest state in its own cell, so a boundary that binds the mover can have a higher one than the crystal and still carry more. H, B, C, N and O were made to travel only as interstitials. This sort missed its lab check, of activation energies in metals. Differences between guests in one metal were off by 0.41 eV, or 148% of their measured size. Differences between metals' self-diffusion were off by 0.50 eV, or 54% of their measured size. Most guests' measurements are of the triple product, which includes segregation, and were compared with the route's top over the guest in the perfect crystal. The median of three of our higher-energy boundaries stood for a polycrystal. Each was taken in its easiest direction, though a real polycrystal needs the harder ones too."], "members": [{"member": "Σ3 (111)[1-10] symmetric tilt boundary", "r²SCAN": 0.05, "PBEsol": 0.04, "RPBE": 0.03}, {"member": "Σ11 (113)[1-10] symmetric tilt boundary", "r²SCAN": -0.5, "PBEsol": -0.45, "RPBE": -0.36}, {"member": "Σ3 (112)[1-10] symmetric tilt boundary", "note": "For Zr in place of Cu, with one Cu vacancy, at the boundary: in this narrow cell it can travel through its periodic image, by a closed row of displaced atoms or by leaving a part of itself behind, which is no lone defect's route. Such forms, and the hops whose proposed paths do so, were set aside. ", "r²SCAN": -0.71, "PBEsol": -0.65, "RPBE": -0.56}, {"member": "Σ9 (114)[1-10] symmetric tilt boundary", "note": "For Zr as an interstitial, or on a site beside an interstitial Cu atom, at the boundary: the host can rebuild around it into a structure that is 0.35 eV lower in r²SCAN, at the relaxations' settings. That was set aside, so its forms here are only metastable, and a route through rebuilt ones might have a lower top.", "r²SCAN": -0.95, "PBEsol": -0.94, "RPBE": -0.77}, {"member": "Σ9 (111)/(-1-15)[1-10] asymmetric tilt boundary", "note": "For Zr in place of Cu, with one Cu vacancy, at the boundary: the host can rebuild around it into a structure that is 0.36 eV lower in r²SCAN, at the relaxations' settings. That was set aside, so its forms here are only metastable, and a route through rebuilt ones might have a lower top. For Zr as an interstitial, or on a site beside an interstitial Cu atom, at the boundary: the host can rebuild around it into a structure that is 0.50 eV lower in r²SCAN, at the relaxations' settings. That was set aside, so its forms here are only metastable, and a route through rebuilt ones might have a lower top. ", "r²SCAN": -0.8, "PBEsol": -0.81, "RPBE": -0.65}, {"member": "Σ27 (115)[1-10] symmetric tilt boundary", "r²SCAN": -0.92, "PBEsol": -0.91, "RPBE": -0.73}, {"member": "Σ11 (332)[1-10] symmetric tilt boundary", "r²SCAN": -1.17, "PBEsol": -1.13, "RPBE": -0.9}, {"member": "Σ5 (001) twist boundary", "note": "For Zr in place of Cu, with one Cu vacancy, at the boundary: in this narrow cell it can travel through its periodic image, by a closed row of displaced atoms or by leaving a part of itself behind, which is no lone defect's route. Such forms, and the hops whose proposed paths do so, were set aside. ", "r²SCAN": -0.88, "PBEsol": -0.86, "RPBE": -0.71}, {"member": "Σ13 (320)[001] symmetric tilt boundary", "note": "For Zr as an interstitial, or on a site beside an interstitial Cu atom, at the boundary: in this narrow cell it can travel through its periodic image, by a closed row of displaced atoms or by leaving a part of itself behind, which is no lone defect's route. Such forms, and the hops whose proposed paths do so, were set aside. ", "r²SCAN": -1.29, "PBEsol": -1.28, "RPBE": -1.04}, {"member": "Σ9 (221)[1-10] symmetric tilt boundary", "note": "For Zr as an interstitial, or on a site beside an interstitial Cu atom, at the boundary: in this narrow cell it can travel through its periodic image, by a closed row of displaced atoms or by leaving a part of itself behind, which is no lone defect's route. Such forms, and the hops whose proposed paths do so, were set aside. ", "r²SCAN": -0.95, "PBEsol": -0.94, "RPBE": -0.72}, {"member": "Σ19 (331)[1-10] symmetric tilt boundary", "note": "For Zr in place of Cu, with one Cu vacancy, at the boundary: in this narrow cell it can travel through its periodic image, by a closed row of displaced atoms or by leaving a part of itself behind, which is no lone defect's route. Such forms, and the hops whose proposed paths do so, were set aside. For Zr as an interstitial, or on a site beside an interstitial Cu atom, at the boundary: in this narrow cell it can travel through its periodic image, by a closed row of displaced atoms or by leaving a part of itself behind, which is no lone defect's route. Such forms, and the hops whose proposed paths do so, were set aside. ", "r²SCAN": -1.11, "PBEsol": -1.06, "RPBE": -0.83}, {"member": "Σ13 (431)[-111] symmetric tilt boundary", "note": "For Zr as an interstitial, or on a site beside an interstitial Cu atom, at the boundary: at its highest point in either direction the two sides have sheared by 0.4 Å, which one defect couldn't do to a wide boundary, so that barrier may depend on the cell's width.", "r²SCAN": -1.41, "PBEsol": -1.39, "RPBE": -1.12}, {"member": "Σ13 (510)[001] symmetric tilt boundary", "note": "For Zr in place of Cu, with one Cu vacancy, at the boundary: in this narrow cell it can travel through its periodic image, by a closed row of displaced atoms or by leaving a part of itself behind, which is no lone defect's route. Such forms, and the hops whose proposed paths do so, were set aside. For Zr as an interstitial, or on a site beside an interstitial Cu atom, at the boundary: its highest hop along [001] moves 4 atoms at once, by 8.8 Å in all, in a cell only 9.1 Å wide, so its barrier may depend on that width.", "r²SCAN": -1.86, "PBEsol": -1.83, "RPBE": -1.49}, {"member": "Σ7 (321)[-111] symmetric tilt boundary", "r²SCAN": -1.26, "PBEsol": -1.25, "RPBE": -1.03}, {"member": "Σ5 (310)[001] symmetric tilt boundary", "note": "For Zr as an interstitial, or on a site beside an interstitial Cu atom, at the boundary: in this narrow cell it can travel through its periodic image, by a closed row of displaced atoms or by leaving a part of itself behind, which is no lone defect's route. Such forms, and the hops whose proposed paths do so, were set aside. For Zr as an interstitial, or on a site beside an interstitial Cu atom, at the boundary: its highest hop along [001] moves 7 atoms at once, by 8.3 Å in all, in a cell only 9.1 Å wide, so its barrier may depend on that width.", "r²SCAN": -1.71, "PBEsol": -1.69, "RPBE": -1.4}, {"member": "Σ17 (410)[001] symmetric tilt boundary", "note": "For Zr as an interstitial, or on a site beside an interstitial Cu atom, at the boundary: in this narrow cell it can travel through its periodic image, by a closed row of displaced atoms or by leaving a part of itself behind, which is no lone defect's route. Such forms, and the hops whose proposed paths do so, were set aside. For Zr as an interstitial, or on a site beside an interstitial Cu atom, at the boundary: its highest hop along [001] moves 4 atoms at once, by 8.8 Å in all, in a cell only 9.1 Å wide, so its barrier may depend on that width.", "r²SCAN": -1.8, "PBEsol": -1.77, "RPBE": -1.45}, {"member": "Σ5 (210)[001] symmetric tilt boundary", "r²SCAN": -1.5, "PBEsol": -1.5, "RPBE": -1.14}], "agreement": {"margin": 0.05, "all methods": {"on_each_member's_sign": {"agree": 16, "disagree": 0, "too_close_to_tell": 1}, "on_each_pair's_order": {"agree": 126, "disagree": 0, "too_close_to_tell": 10}}, "PBEsol against r²SCAN": {"on_each_member's_sign": {"agree": 16, "disagree": 0, "too_close_to_tell": 1}, "on_each_pair's_order": {"agree": 130, "disagree": 0, "too_close_to_tell": 6}, "mean_difference": 0.0206, "mean_absolute_difference_as_percent_of_the_mean_size": 2.1, "mean_absolute_difference_in_changes_between_members_as_percent_of_their_mean_size": 4.2}, "RPBE against r²SCAN": {"on_each_member's_sign": {"agree": 16, "disagree": 0, "too_close_to_tell": 1}, "on_each_pair's_order": {"agree": 127, "disagree": 0, "too_close_to_tell": 9}, "mean_difference": 0.229, "mean_absolute_difference_as_percent_of_the_mean_size": 20.9, "mean_absolute_difference_in_changes_between_members_as_percent_of_their_mean_size": 20.1}}}, {"quantity": "activation energy in the easiest direction less the perfect crystal's, in eV", "methods_and_checks": ["r²SCAN forms and saddles in the DFT code, from a learned potential's search, with the other methods as single points on those structures, scaled to their own lattices. They're at 0 K, with one defect in a small periodic cell. Each activation energy counts from the lowest state in its own cell, so a boundary that binds the mover can have a higher one than the crystal and still carry more. H, B, C, N and O were made to travel only as interstitials. This sort missed its lab check, of activation energies in metals. Differences between guests in one metal were off by 0.41 eV, or 148% of their measured size. Differences between metals' self-diffusion were off by 0.50 eV, or 54% of their measured size. Most guests' measurements are of the triple product, which includes segregation, and were compared with the route's top over the guest in the perfect crystal. The median of three of our higher-energy boundaries stood for a polycrystal. Each was taken in its easiest direction, though a real polycrystal needs the harder ones too."], "members": [{"member": "Σ3 (111)[1-10] symmetric tilt boundary", "r²SCAN": -0.06, "PBEsol": -0.05, "RPBE": -0.05}, {"member": "Σ11 (113)[1-10] symmetric tilt boundary", "r²SCAN": -0.1, "PBEsol": -0.19, "RPBE": -0.17}, {"member": "Σ3 (112)[1-10] symmetric tilt boundary", "note": "For Zr in place of Cu, with one Cu vacancy, at the boundary: in this narrow cell it can travel through its periodic image, by a closed row of displaced atoms or by leaving a part of itself behind, which is no lone defect's route. Such forms, and the hops whose proposed paths do so, were set aside. ", "r²SCAN": -0.43, "PBEsol": -0.48, "RPBE": -0.41}, {"member": "Σ9 (114)[1-10] symmetric tilt boundary", "note": "For Zr as an interstitial, or on a site beside an interstitial Cu atom, at the boundary: the host can rebuild around it into a structure that is 0.35 eV lower in r²SCAN, at the relaxations' settings. That was set aside, so its forms here are only metastable, and a route through rebuilt ones might have a lower top.", "r²SCAN": -0.32, "PBEsol": -0.31, "RPBE": -0.31}, {"member": "Σ9 (111)/(-1-15)[1-10] asymmetric tilt boundary", "note": "For Zr in place of Cu, with one Cu vacancy, at the boundary: the host can rebuild around it into a structure that is 0.36 eV lower in r²SCAN, at the relaxations' settings. That was set aside, so its forms here are only metastable, and a route through rebuilt ones might have a lower top. For Zr as an interstitial, or on a site beside an interstitial Cu atom, at the boundary: the host can rebuild around it into a structure that is 0.50 eV lower in r²SCAN, at the relaxations' settings. That was set aside, so its forms here are only metastable, and a route through rebuilt ones might have a lower top. ", "r²SCAN": -0.45, "PBEsol": -0.43, "RPBE": -0.4}, {"member": "Σ27 (115)[1-10] symmetric tilt boundary", "r²SCAN": -0.27, "PBEsol": -0.26, "RPBE": -0.25}, {"member": "Σ11 (332)[1-10] symmetric tilt boundary", "r²SCAN": -0.18, "PBEsol": -0.24, "RPBE": -0.16}, {"member": "Σ5 (001) twist boundary", "note": "For Zr in place of Cu, with one Cu vacancy, at the boundary: in this narrow cell it can travel through its periodic image, by a closed row of displaced atoms or by leaving a part of itself behind, which is no lone defect's route. Such forms, and the hops whose proposed paths do so, were set aside. ", "r²SCAN": -0.73, "PBEsol": -0.82, "RPBE": -0.64}, {"member": "Σ13 (320)[001] symmetric tilt boundary", "note": "For Zr as an interstitial, or on a site beside an interstitial Cu atom, at the boundary: in this narrow cell it can travel through its periodic image, by a closed row of displaced atoms or by leaving a part of itself behind, which is no lone defect's route. Such forms, and the hops whose proposed paths do so, were set aside. ", "r²SCAN": -0.08, "PBEsol": -0.1, "RPBE": -0.06}, {"member": "Σ9 (221)[1-10] symmetric tilt boundary", "note": "For Zr as an interstitial, or on a site beside an interstitial Cu atom, at the boundary: in this narrow cell it can travel through its periodic image, by a closed row of displaced atoms or by leaving a part of itself behind, which is no lone defect's route. Such forms, and the hops whose proposed paths do so, were set aside. ", "r²SCAN": -0.64, "PBEsol": -0.68, "RPBE": -0.55}, {"member": "Σ19 (331)[1-10] symmetric tilt boundary", "note": "For Zr in place of Cu, with one Cu vacancy, at the boundary: in this narrow cell it can travel through its periodic image, by a closed row of displaced atoms or by leaving a part of itself behind, which is no lone defect's route. Such forms, and the hops whose proposed paths do so, were set aside. For Zr as an interstitial, or on a site beside an interstitial Cu atom, at the boundary: in this narrow cell it can travel through its periodic image, by a closed row of displaced atoms or by leaving a part of itself behind, which is no lone defect's route. Such forms, and the hops whose proposed paths do so, were set aside. ", "r²SCAN": -0.3, "PBEsol": -0.39, "RPBE": -0.28}, {"member": "Σ13 (431)[-111] symmetric tilt boundary", "note": "For Zr as an interstitial, or on a site beside an interstitial Cu atom, at the boundary: at its highest point in either direction the two sides have sheared by 0.4 Å, which one defect couldn't do to a wide boundary, so that barrier may depend on the cell's width.", "r²SCAN": 0.08, "PBEsol": 0.08, "RPBE": 0.03}, {"member": "Σ13 (510)[001] symmetric tilt boundary", "note": "For Zr in place of Cu, with one Cu vacancy, at the boundary: in this narrow cell it can travel through its periodic image, by a closed row of displaced atoms or by leaving a part of itself behind, which is no lone defect's route. Such forms, and the hops whose proposed paths do so, were set aside. For Zr as an interstitial, or on a site beside an interstitial Cu atom, at the boundary: its highest hop along [001] moves 4 atoms at once, by 8.8 Å in all, in a cell only 9.1 Å wide, so its barrier may depend on that width.", "PBEsol": -0.05, "RPBE": 0.03}, {"member": "Σ7 (321)[-111] symmetric tilt boundary", "r²SCAN": 0.21, "PBEsol": 0.13, "RPBE": 0.16}, {"member": "Σ5 (310)[001] symmetric tilt boundary", "note": "For Zr as an interstitial, or on a site beside an interstitial Cu atom, at the boundary: in this narrow cell it can travel through its periodic image, by a closed row of displaced atoms or by leaving a part of itself behind, which is no lone defect's route. Such forms, and the hops whose proposed paths do so, were set aside. For Zr as an interstitial, or on a site beside an interstitial Cu atom, at the boundary: its highest hop along [001] moves 7 atoms at once, by 8.3 Å in all, in a cell only 9.1 Å wide, so its barrier may depend on that width.", "r²SCAN": 0.6, "PBEsol": 0.49, "RPBE": 0.44}, {"member": "Σ17 (410)[001] symmetric tilt boundary", "note": "For Zr as an interstitial, or on a site beside an interstitial Cu atom, at the boundary: in this narrow cell it can travel through its periodic image, by a closed row of displaced atoms or by leaving a part of itself behind, which is no lone defect's route. Such forms, and the hops whose proposed paths do so, were set aside. For Zr as an interstitial, or on a site beside an interstitial Cu atom, at the boundary: its highest hop along [001] moves 4 atoms at once, by 8.8 Å in all, in a cell only 9.1 Å wide, so its barrier may depend on that width.", "r²SCAN": 0.14, "PBEsol": 0.05, "RPBE": 0.11}, {"member": "Σ5 (210)[001] symmetric tilt boundary", "r²SCAN": 0.11, "PBEsol": 0.1, "RPBE": 0.05}]}, {"quantity": "activation energy of that mover's dilute flux in the easiest direction less the perfect crystal's, in eV (with the segregation energy counted)", "methods_and_checks": ["r²SCAN forms and saddles in the DFT code, from a learned potential's search, with the other methods as single points on those structures, scaled to their own lattices. They're at 0 K, with one defect in a small periodic cell. Each activation energy counts from the lowest state in its own cell, so a boundary that binds the mover can have a higher one than the crystal and still carry more. H, B, C, N and O were made to travel only as interstitials. This sort missed its lab check, of activation energies in metals. Differences between guests in one metal were off by 0.41 eV, or 148% of their measured size. Differences between metals' self-diffusion were off by 0.50 eV, or 54% of their measured size. Most guests' measurements are of the triple product, which includes segregation, and were compared with the route's top over the guest in the perfect crystal. The median of three of our higher-energy boundaries stood for a polycrystal. Each was taken in its easiest direction, though a real polycrystal needs the harder ones too."], "members": [{"member": "Σ3 (111)[1-10] symmetric tilt boundary", "PBEsol": 0.0}, {"member": "Σ11 (113)[1-10] symmetric tilt boundary", "r²SCAN": -0.6, "PBEsol": -0.63, "RPBE": -0.53}, {"member": "Σ3 (112)[1-10] symmetric tilt boundary", "note": "For Zr in place of Cu, with one Cu vacancy, at the boundary: in this narrow cell it can travel through its periodic image, by a closed row of displaced atoms or by leaving a part of itself behind, which is no lone defect's route. Such forms, and the hops whose proposed paths do so, were set aside. ", "r²SCAN": -1.14, "PBEsol": -1.13, "RPBE": -0.98}, {"member": "Σ9 (114)[1-10] symmetric tilt boundary", "note": "For Zr as an interstitial, or on a site beside an interstitial Cu atom, at the boundary: the host can rebuild around it into a structure that is 0.35 eV lower in r²SCAN, at the relaxations' settings. That was set aside, so its forms here are only metastable, and a route through rebuilt ones might have a lower top.", "r²SCAN": -1.27, "PBEsol": -1.24, "RPBE": -1.08}, {"member": "Σ9 (111)/(-1-15)[1-10] asymmetric tilt boundary", "note": "For Zr in place of Cu, with one Cu vacancy, at the boundary: the host can rebuild around it into a structure that is 0.36 eV lower in r²SCAN, at the relaxations' settings. That was set aside, so its forms here are only metastable, and a route through rebuilt ones might have a lower top. For Zr as an interstitial, or on a site beside an interstitial Cu atom, at the boundary: the host can rebuild around it into a structure that is 0.50 eV lower in r²SCAN, at the relaxations' settings. That was set aside, so its forms here are only metastable, and a route through rebuilt ones might have a lower top. ", "r²SCAN": -1.26, "PBEsol": -1.24, "RPBE": -1.05}, {"member": "Σ27 (115)[1-10] symmetric tilt boundary", "r²SCAN": -1.19, "PBEsol": -1.16, "RPBE": -0.97}, {"member": "Σ11 (332)[1-10] symmetric tilt boundary", "r²SCAN": -1.34, "PBEsol": -1.37, "RPBE": -1.06}, {"member": "Σ5 (001) twist boundary", "note": "For Zr in place of Cu, with one Cu vacancy, at the boundary: in this narrow cell it can travel through its periodic image, by a closed row of displaced atoms or by leaving a part of itself behind, which is no lone defect's route. Such forms, and the hops whose proposed paths do so, were set aside. ", "r²SCAN": -1.6, "PBEsol": -1.67, "RPBE": -1.35}, {"member": "Σ13 (320)[001] symmetric tilt boundary", "note": "For Zr as an interstitial, or on a site beside an interstitial Cu atom, at the boundary: in this narrow cell it can travel through its periodic image, by a closed row of displaced atoms or by leaving a part of itself behind, which is no lone defect's route. Such forms, and the hops whose proposed paths do so, were set aside. ", "r²SCAN": -1.37, "PBEsol": -1.38, "RPBE": -1.1}, {"member": "Σ9 (221)[1-10] symmetric tilt boundary", "note": "For Zr as an interstitial, or on a site beside an interstitial Cu atom, at the boundary: in this narrow cell it can travel through its periodic image, by a closed row of displaced atoms or by leaving a part of itself behind, which is no lone defect's route. Such forms, and the hops whose proposed paths do so, were set aside. ", "r²SCAN": -1.59, "PBEsol": -1.63, "RPBE": -1.27}, {"member": "Σ19 (331)[1-10] symmetric tilt boundary", "note": "For Zr in place of Cu, with one Cu vacancy, at the boundary: in this narrow cell it can travel through its periodic image, by a closed row of displaced atoms or by leaving a part of itself behind, which is no lone defect's route. Such forms, and the hops whose proposed paths do so, were set aside. For Zr as an interstitial, or on a site beside an interstitial Cu atom, at the boundary: in this narrow cell it can travel through its periodic image, by a closed row of displaced atoms or by leaving a part of itself behind, which is no lone defect's route. Such forms, and the hops whose proposed paths do so, were set aside. ", "r²SCAN": -1.41, "PBEsol": -1.45, "RPBE": -1.11}, {"member": "Σ13 (431)[-111] symmetric tilt boundary", "note": "For Zr as an interstitial, or on a site beside an interstitial Cu atom, at the boundary: at its highest point in either direction the two sides have sheared by 0.4 Å, which one defect couldn't do to a wide boundary, so that barrier may depend on the cell's width.", "r²SCAN": -1.32, "PBEsol": -1.31, "RPBE": -1.09}, {"member": "Σ13 (510)[001] symmetric tilt boundary", "note": "For Zr in place of Cu, with one Cu vacancy, at the boundary: in this narrow cell it can travel through its periodic image, by a closed row of displaced atoms or by leaving a part of itself behind, which is no lone defect's route. Such forms, and the hops whose proposed paths do so, were set aside. For Zr as an interstitial, or on a site beside an interstitial Cu atom, at the boundary: its highest hop along [001] moves 4 atoms at once, by 8.8 Å in all, in a cell only 9.1 Å wide, so its barrier may depend on that width.", "r²SCAN": -1.84, "PBEsol": -1.88, "RPBE": -1.46}, {"member": "Σ7 (321)[-111] symmetric tilt boundary", "r²SCAN": -1.05, "PBEsol": -1.12, "RPBE": -0.87}, {"member": "Σ5 (310)[001] symmetric tilt boundary", "note": "For Zr as an interstitial, or on a site beside an interstitial Cu atom, at the boundary: in this narrow cell it can travel through its periodic image, by a closed row of displaced atoms or by leaving a part of itself behind, which is no lone defect's route. Such forms, and the hops whose proposed paths do so, were set aside. For Zr as an interstitial, or on a site beside an interstitial Cu atom, at the boundary: its highest hop along [001] moves 7 atoms at once, by 8.3 Å in all, in a cell only 9.1 Å wide, so its barrier may depend on that width.", "r²SCAN": -1.11, "PBEsol": -1.2, "RPBE": -0.95}, {"member": "Σ17 (410)[001] symmetric tilt boundary", "note": "For Zr as an interstitial, or on a site beside an interstitial Cu atom, at the boundary: in this narrow cell it can travel through its periodic image, by a closed row of displaced atoms or by leaving a part of itself behind, which is no lone defect's route. Such forms, and the hops whose proposed paths do so, were set aside. For Zr as an interstitial, or on a site beside an interstitial Cu atom, at the boundary: its highest hop along [001] moves 4 atoms at once, by 8.8 Å in all, in a cell only 9.1 Å wide, so its barrier may depend on that width.", "r²SCAN": -1.66, "PBEsol": -1.72, "RPBE": -1.33}, {"member": "Σ5 (210)[001] symmetric tilt boundary", "r²SCAN": -1.39, "PBEsol": -1.4, "RPBE": -1.09}]}]}